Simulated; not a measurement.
{"property": "segregation of a dopant, solute or vacancy to a planar fault", "host": "RuAl", "host_structure": "B2", "fault": "antiphase boundary on (1 1 0), with a shift of 1/2[1 -1 1]", "guest": "Ta on a site of Ru", "series": ["Guests on sites of Ru at the antiphase boundary on (1 1 0), with a shift of 1/2[1 -1 1] in B2 RuAl"], "definition": "A segregation energy is that of the cell with the guest at a site, less that with it at the reference, 11.6 Å from the fault's middle. A negative one means that the fault binds the guest. As the clean fault relaxed, its two sides moved 0.6 Å sideways from the ideal structure's.", "method": "r²SCAN, with plane waves and PAW, in a fixed periodic cell of 132 sites, in which the faults lie 23 Å apart and the guest 8.4 Å from its images. The learned potential PET-MAD, which knows no charge, relaxed 15 starts, with the guest or its neighbours pushed off each site. r²SCAN relaxed every atom, from each ideal site, keeping each start's symmetry. The plane waves faded out smoothly about a cutoff of 450 eV, with Gaussian smearing of 0.2 eV, and energies are taken to zero width. It was relaxed on 3×3×1 k-points, and its energy is on 9×8×2. The DFT code's search for lower electronic states ran on each final structure, on the coarser mesh, and included magnetic ones. PBEsol and RPBE repeated the main sites as single points on r²SCAN's structures, at 360 and 360 eV. The structures were scaled by 0.998 for PBEsol and 1.013 for RPBE, which brings the pure host to that functional's own volume. There is no spin–orbit coupling, and no vibration or temperature. Neighbours are listed out to 3.15 Å, or to 1.22 times the nearest one's distance if that is more.", "known_errors": "These segregation energies haven't been checked against measurements. Wider or longer cells, or denser k-meshes, moved the energies of ten substitutional solutes in nonmagnetic elemental metals by 0.005 eV (5%) on average, and at most by 0.02. Larger cells weren't tried in compounds. A search with three times the starts and no symmetry changed one of 13 cases drawn at random, none of them an interstitial, by over 0.01 eV. That was Ni in TiN, by 0.06, which can leave its site in several directions. A metal's expansion is an estimate, corrected by the finer mesh's stress and a guessed stiffness, and can differ by 0.05 Å from its relaxed structure's.", "doubts": ["Some of these results are doubtful; see the notes after them."], "segregation_energy_on_the_site_nearest_the_fault's_middle_eV": {"r2SCAN": -0.025, "PBEsol": -0.14, "RPBE": -0.112}, "agreement": "The methods agree on the sign. They span 0.115, or 125% of their mean size.", "lowest_site_near_the_fault": {"height_ang": -5.28, "segregation_energy_eV": {"r2SCAN": -0.029, "PBEsol": -0.04, "RPBE": -0.031}}, "sites": [{"height_ang": -0.97, "segregation_energy_eV": {"r2SCAN": -0.025, "PBEsol": -0.14, "RPBE": -0.112}, "r2SCAN": {"without_the_guest": {"neighbours_ang": "2 Al at 2.578, 2 Al at 2.598, 2 Ru at 2.627, 2 Al at 2.670, 1 Al at 2.761, 2 Ru at 2.983, 1 Ru at 3.026, 1 Ru at 3.058"}, "neighbours_ang": "2 Ru at 2.643, 1 Ru at 2.666, 2 Al at 2.701, 2 Al at 2.766, 2 Al at 2.789, 1 Al at 2.926, 1 Ru at 2.960, 1 Ru at 2.977, 1 Ru at 2.995", "move_off_the_site_ang": 0.13, "segregation_on_the_coarser_mesh_eV": -0.017}}, {"height_ang": -3.16, "segregation_energy_eV": {"r2SCAN": 0.369, "PBEsol": 0.312, "RPBE": 0.311}, "r2SCAN": {"without_the_guest": {"neighbours_ang": "2 Al at 2.525, 4 Al at 2.583, 2 Al at 2.588, 3 Ru at 2.983, 1 Ru at 2.998, 1 Ru at 3.026, 1 Ru at 3.058"}, "neighbours_ang": "1 Ru at 2.638, 1 Ru at 2.654, 2 Al at 2.712, 2 Al at 2.753, 2 Al at 2.759, 2 Al at 2.811, 1 Ru at 2.846, 1 Ru at 2.855, 1 Ru at 3.111, 1 Ru at 3.129", "move_off_the_site_ang": 0.19, "segregation_on_the_coarser_mesh_eV": 0.364}}, {"height_ang": -5.28, "segregation_energy_eV": {"r2SCAN": -0.029, "PBEsol": -0.04, "RPBE": -0.031}, "r2SCAN": {"without_the_guest": {"neighbours_ang": "2 Al at 2.574, 4 Al at 2.580, 2 Al at 2.585, 3 Ru at 2.982, 2 Ru at 2.986, 1 Ru at 2.998"}, "neighbours_ang": "1 Ru at 2.756, 2 Al at 2.758, 3 Al at 2.767, 1 Al at 2.771, 1 Ru at 2.771, 2 Al at 2.795, 1 Ru at 2.801, 1 Ru at 2.806, 1 Ru at 2.903, 1 Ru at 2.923", "move_off_the_site_ang": 0.07, "segregation_on_the_coarser_mesh_eV": -0.022}}, {"height_ang": -9.5, "segregation_energy_eV": {"r2SCAN": -0.027}, "r2SCAN": {"without_the_guest": {"neighbours_ang": "8 Al at 2.584, 5 Ru at 2.982, 1 Ru at 2.985"}, "neighbours_ang": "4 Al at 2.770, 4 Al at 2.781, 1 Ru at 2.787, 1 Ru at 2.798, 1 Ru at 2.812, 1 Ru at 2.832, 1 Ru at 2.837, 1 Ru at 2.843", "move_off_the_site_ang": 0.01, "segregation_on_the_coarser_mesh_eV": -0.045}}, {"height_ang": -11.61, "role": "the reference", "stands_at_eV": 0.0, "r2SCAN": {"without_the_guest": {"neighbours_ang": "8 Al at 2.583, 6 Ru at 2.983"}, "neighbours_ang": "4 Al at 2.768, 4 Al at 2.780, 2 Ru at 2.801, 2 Ru at 2.826, 2 Ru at 2.835", "move_off_the_site_ang": 0.0}}], "relaxation_volume_at_the_reference_from_the_cell's_pressure_r2SCAN_ang3": 7.1, "clean_fault_r2SCAN": {"energy_mJ_per_m2": 610, "expansion_along_the_normal_ang": 0.17, "volume_for_each_site_ang3": 13.37}, "perfect_crystal_r2SCAN": {"space_group": "Pm-3m (221)", "unstrained_cell_to_which_the_indices_refer": {"a_ang": 2.983, "b_ang": 2.983, "c_ang": 2.983, "alpha": 90.0, "beta": 90.0, "gamma": 90.0}, "bulk_modulus_at_fixed_shape_and_sites_GPa": 220}, "structures_r2SCAN": {"about": "The atoms are those nearest the guest, in Å from it, with z along the fault's normal.", "cell_ang": [[0.0, 8.438, 0.0], [-8.95, 0.0, 0.0], [-1.492, 0.559, 23.374]], "at_a_height_of_-0.97_ang": ["Ta 0.000 0.000 0.000", "Ru -1.495 0.426 2.138", "Ru 1.497 0.428 2.137", "Ru 0.005 1.865 -1.905", "Al -1.628 2.153 0.010", "Al 1.639 2.149 0.009", "Al -1.591 -0.166 -2.254", "Al 1.601 -0.166 -2.252", "Al -1.582 -2.293 -0.095", "Al 1.594 -2.289 -0.092", "Al 0.002 -1.704 2.378", "Ru -2.957 -0.128 0.007", "Ru 2.974 -0.127 0.011", "Ru 0.005 -2.198 -2.034", "Al 0.000 2.507 2.319", "Ru 0.007 4.130 0.077", "Al -2.983 -1.685 2.325", "Al 2.981 -1.688 2.325", "Ru -2.973 1.981 -2.122", "Ru 2.983 1.981 -2.122", "Ru 0.006 -0.122 -4.226", "Ru -2.994 -2.269 -2.155", "Ru 3.005 -2.267 -2.154", "Al 0.000 0.444 4.357", "Al -3.004 2.538 2.359", "Al 3.004 2.540 2.360", "Ru 1.488 -3.793 2.181", "Ru -1.486 -3.792 2.183"], "at_the_reference": ["Ta 0.000 0.000 0.000", "Al -1.598 2.261 -0.001", "Al -1.598 -2.261 0.001", "Al 1.598 2.261 -0.001", "Al 1.598 -2.261 0.001", "Al -1.593 -0.004 2.275", "Al 1.593 0.004 -2.275", "Al -1.596 0.004 -2.278", "Al 1.596 -0.004 2.278", "Ru 2.801 0.000 0.002", "Ru -2.801 0.000 -0.002", "Ru -0.003 -1.996 -2.000", "Ru 0.003 1.996 2.000", "Ru -0.004 2.006 -2.003", "Ru 0.004 -2.006 2.003", "Ru 0.000 -4.219 0.000", "Ru -2.989 2.108 2.119", "Ru 2.989 -2.108 -2.119", "Ru 2.994 2.107 2.119", "Ru -2.994 -2.107 -2.119", "Ru -2.991 -2.115 2.119", "Ru 2.991 2.115 -2.119", "Ru -2.995 2.115 -2.120", "Ru 2.995 -2.115 2.120", "Ru -0.003 0.002 -4.246", "Ru 0.003 -0.002 4.246"]}, "notes_on_the_results": {"doubts": ["The two farthest sites differ by 0.027 eV, or 7% of the largest energy near the fault, so the reference is that uncertain."]}, "run_times": ["r²SCAN relaxation of the perfect crystal, in the DFT code (2 atoms): 15 s on 8 vCPUs (AMD EPYC).", "a search of a boundary's structures on the learned potential PET-MAD (22 atoms): 35 s on 16 vCPUs (Intel Xeon).", "r²SCAN relaxation of a fault, with single points of it and of the perfect crystal, in the DFT code (22 atoms): 581 s on 16 vCPUs (AMD EPYC).", "a search of a guest's sites and forms on the learned potential PET-MAD (132 atoms): 50 s on 16 vCPUs (AMD EPYC).", "r²SCAN runs of the wide cell without a guest, in the DFT code, 2 runs (132 atoms): 345 to 456 s each on 16 vCPUs (AMD EPYC).", "r²SCAN relaxation and single point of a guest at one site, in the DFT code, 5 runs (132 atoms): 1,296 to 2,445 s each on 16 vCPUs (AMD EPYC, Intel Xeon).", "PBEsol search for the perfect crystal's volume, in the DFT code (2 atoms): 6 s on 8 vCPUs (AMD EPYC).", "PBEsol single points on r²SCAN's structures, in the DFT code, 4 runs (132 atoms): 494 to 948 s each on 16 vCPUs (AMD EPYC, Intel Xeon).", "RPBE search for the perfect crystal's volume, in the DFT code (2 atoms): 9 s on 8 vCPUs (AMD EPYC).", "RPBE single points on r²SCAN's structures, in the DFT code, 4 runs (132 atoms): 497 to 579 s each on 16 vCPUs (AMD EPYC, Intel Xeon)."]}